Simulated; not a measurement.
{"property": "wetting of a surface by a metal: the energies of its first pseudomorphic layers", "metal": "Au", "substrate": "monolayer MoS₂", "series": ["Whole layers on monolayer MoS₂, by the metal", "Whole layers of Au, by the substrate"], "slab": "It's one free-standing layer. Its cell has 3 atoms.", "method": "Plane-wave PAW DFT, with a dipole correction, a 15×15 k-mesh and 0.15 eV of Gaussian smearing, from which the energies are extrapolated to none. r²SCAN+rVV10 (cutoff 450 eV) chose the structures. PBEsol (420 eV) and rev-vdW-DF2 (420 eV) relaxed those again wherever they give a value, with no wider search. Each of these has its own lattice constant. In the DFT code each final energy had a search for lower electronic states with collinear spins, which doesn't try every magnetic order. There is no spin–orbit, zero-point or thermal term, and no vibrations were calculated. The free atom is in each method's lowest state, which needn't be the real atom's.", "search": "Each layer has one atom in the face's smallest cell. It was relaxed from several symmetric places on each of the lowest stacks so far. Each method then relaxed the best again from a shifted start with no symmetry, while the other places may be saddles. Structures in which the metal tears the sheet weren't searched for, and can lie lower. The face's smallest cell allows nothing with a longer period, such as a slightly denser or looser layer, a dislocation, a ripple, or an alloy or antiferromagnetic order within a layer, any of which could lie lower. The clean face is unreconstructed too, which favours wetting where the real one reconstructs.", "definitions": "A layer's energy is the best stack's with it less the best without it, for each atom, over the unstrained bulk metal. If the first is negative, a whole layer is lower than large islands on this bare surface, so the metal wets it in equilibrium. If it's positive, this pseudomorphic layer alone doesn't wet.", "known_errors": "This method missed our own mark against measurements. In r²SCAN+rVV10 the first layer's sign gave the observed growth in 29 of 35 pairs, and wrongly said 'wets' in 1 and 'does not wet' in 5, while guessing that metals alone are wetted gets 29. Most of the latter misses are cobalt's. Real growth needn't be in equilibrium, and no nitride or carbide was among those pairs. On twelve of their own faces, metals' layers, which should be zero, were within 0.04 eV of it (about 1% of their cohesive energies). The smallest cell can hold a layer that isn't stable. ", "layers'_energies_over_the_bulk_metal_eV": {"layer 1": {"r²SCAN+rVV10": 1.2, "PBEsol": 1.12, "rev-vdW-DF2": 0.98}, "layer 2": {"r²SCAN+rVV10": 0.11, "PBEsol": 0.08, "rev-vdW-DF2": 0.12}, "layer 3": {"r²SCAN+rVV10": -0.06, "PBEsol": -0.05, "rev-vdW-DF2": -0.06}}, "agreement_on_the_sign": {"layer 1": "all 3 methods agree", "layer 2": "all 3 methods agree", "layer 3": "all 3 methods agree"}, "first_layer's_change_of_the_surface_energy_J_per_m2": {"r²SCAN+rVV10": 2.2, "PBEsol": 2.11, "rev-vdW-DF2": 1.8}, "first_layer's_binding_against_free_atoms_eV": {"r²SCAN+rVV10": 2.62, "PBEsol": 2.61, "rev-vdW-DF2": 2.39}, "free_atom's_unpaired_electrons": {"r²SCAN+rVV10": 1.0, "PBEsol": 1.0, "rev-vdW-DF2": 1.0}, "bulk_metal_cohesive_energy_eV": {"r²SCAN+rVV10": 3.82, "PBEsol": 3.73, "rev-vdW-DF2": 3.37}, "in_r²SCAN+rVV10": {"surface_cell_ang": [[3.172, 0.0], [1.586, 2.747]], "bulk_metal": "fcc, with a = 4.101 Å", "principal_strains_of_the_layers_percent": {"against its own fcc (111)": [9.4, 9.4]}, "clean_slab": {"highest_filled_and_lowest_empty_level_on_the_mesh_from_the_vacuum_eV": [-6.16, -4.39]}, "with 1 layer": {"neighbours_beneath_from_the_first_layer_up": ["1 S at 2.68 Å, and straight above S at a depth of 2.68 Å"], "top_layer's_other_places_over_this_one_eV": {"2 S at 3.28 Å and 1 S at 3.69 Å": 0.05, "3 S at 3.39 Å": 0.05, "3 S at 3.45 Å, and straight above Mo at a depth of 4.48 Å": 0.06}, "bader_charges_from_the_first_layer_up_e": [0.01], "Hirshfeld_moments_from_the_first_layer_up_muB": [0.0], "top_layer's_d_band_centre_within_-10_to_8_eV_of_the_Fermi_level_eV": -2.56, "work_function_eV": 6.08, "atoms_ang": ["S 1.586 0.916 1.936", "Mo 0.000 0.000 3.493", "S 1.586 0.916 5.053", "Au 1.586 0.916 7.735"]}, "with 2 layers": {"neighbours_beneath_from_the_first_layer_up": ["1 S at 2.41 Å, and straight above S at a depth of 2.41 Å", "3 Au at 2.78 Å"], "bader_charges_from_the_first_layer_up_e": [0.07, -0.04], "Hirshfeld_moments_from_the_first_layer_up_muB": [0.0, 0.0], "top_layer's_d_band_centre_within_-10_to_8_eV_of_the_Fermi_level_eV": -3.52, "work_function_eV": 4.96, "atoms_ang": ["S 1.586 0.916 2.054", "Mo 0.000 0.000 3.612", "S 1.586 0.916 5.176", "Au 1.586 0.916 7.582", "Au 3.172 1.832 9.668"]}, "with 3 layers": {"neighbours_beneath_from_the_first_layer_up": ["1 S at 2.42 Å, and straight above S at a depth of 2.42 Å", "3 Au at 2.78 Å, and straight above Mo at a depth of 6.08 Å", "3 Au at 2.78 Å"], "bader_charges_from_the_first_layer_up_e": [0.03, 0.05, -0.05], "Hirshfeld_moments_from_the_first_layer_up_muB": [0.0, 0.0, 0.0], "top_layer's_d_band_centre_within_-10_to_8_eV_of_the_Fermi_level_eV": -3.44, "work_function_eV": 4.84, "atoms_ang": ["S 1.586 1.827 1.939", "Mo 0.000 0.912 3.496", "S 1.586 1.828 5.057", "Au 4.759 1.836 7.481", "Au 7.931 3.667 9.572", "Au 11.103 5.499 11.666"]}}, "run_times": ["r²SCAN+rVV10 scan of a sheet's lattice constant in the DFT code (3 atoms): 13 s on 8 vCPUs (AMD EPYC).", "r²SCAN+rVV10 relaxation of a clean slab (3 atoms): 16 s on 16 vCPUs (AMD EPYC).", "r²SCAN+rVV10 relaxation of whole layers, with the search for lower states, in the DFT code, 23 runs (4 to 6 atoms): 24 to 261 s each on 8 vCPUs (AMD EPYC, Intel Xeon).", "r²SCAN+rVV10 relaxation of whole layers from a shifted start, with no symmetry, in the DFT code, 3 runs (4 to 6 atoms): 18 to 63 s each on 8 vCPUs (AMD EPYC, Intel Xeon).", "PBEsol scan of a sheet's lattice constant in the DFT code (3 atoms): 12 s on 8 vCPUs (AMD EPYC).", "PBEsol relaxation of a clean slab (3 atoms): 4 s on 16 vCPUs (AMD EPYC).", "PBEsol relaxation of whole layers, with the search for lower states, in the DFT code, 3 runs (4 to 6 atoms): 13 to 77 s each on 8 vCPUs (AMD EPYC, Intel Xeon).", "PBEsol relaxation of whole layers from a shifted start, with no symmetry, in the DFT code, 3 runs (4 to 6 atoms): 14 to 17 s each on 8 vCPUs (AMD EPYC).", "rev-vdW-DF2 scan of a sheet's lattice constant in the DFT code (3 atoms): 16 s on 8 vCPUs (AMD EPYC).", "rev-vdW-DF2 relaxation of a clean slab (3 atoms): 4 s on 16 vCPUs (AMD EPYC).", "rev-vdW-DF2 relaxation of whole layers, with the search for lower states, in the DFT code, 3 runs (4 to 6 atoms): 21 to 139 s each on 8 vCPUs (AMD EPYC, Intel Xeon).", "rev-vdW-DF2 relaxation of whole layers from a shifted start, with no symmetry, in the DFT code, 3 runs (4 to 6 atoms): 13 to 20 s each on 8 vCPUs (AMD EPYC).", "r²SCAN+rVV10 single point of a clean slab, with the search for lower states, in the DFT code (3 atoms): 15 s on 16 vCPUs (AMD EPYC).", "r²SCAN+rVV10 states of a free atom in the DFT code (1 atoms): 21 s on 8 vCPUs (AMD EPYC).", "r²SCAN+rVV10 relaxation of a bulk metal in the DFT code (1 atoms): 8 s on 8 vCPUs (AMD EPYC).", "PBEsol single point of a clean slab, with the search for lower states, in the DFT code (3 atoms): 12 s on 16 vCPUs (AMD EPYC).", "PBEsol states of a free atom in the DFT code (1 atoms): 10 s on 8 vCPUs (AMD EPYC).", "PBEsol relaxation of a bulk metal in the DFT code (1 atoms): 7 s on 8 vCPUs (AMD EPYC).", "rev-vdW-DF2 single point of a clean slab, with the search for lower states, in the DFT code (3 atoms): 10 s on 16 vCPUs (AMD EPYC).", "rev-vdW-DF2 states of a free atom in the DFT code (1 atoms): 17 s on 8 vCPUs (AMD EPYC).", "rev-vdW-DF2 relaxation of a bulk metal in the DFT code (1 atoms): 7 s on 8 vCPUs (AMD EPYC)."]}